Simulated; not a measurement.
{"material": "R-3m Sb₂Te₃(0001) on Ibam SiSe₂(100)", "family": "junctions of semiconductors and insulators", "design": {"substrate": "SiSe2", "film": "Sb2Te3", "fit": 1}, "method": "One abrupt interface between two stoichiometric slabs in vacuum, at 0 K, with the film strained to the substrate. Indices are on the axes of each space group's standard setting. Each crystal was relaxed beforehand in r²SCAN+rVV10 in VASP. The learned potential PET-MAD ranked its faces and endings, and with D3 chose the arrangement, and but for magnetic metals and some other magnets set the film's thinning and inner displacements and each slab's far face, which DFT holds as they are. r²SCAN+rVV10 in our DFT code (PAW, 480 eV, dipole correction) relaxed up to 6 Å on each side of the interface, and the same atoms of each slab alone, for up to three pairs of endings. The values are those of the pair with the highest work of separation less the cost of its two cuts, which is the potential's less what the bare slabs gain in DFT. Band edges are those of the unstrained bulk crystals in HSE06, plus any spin–orbit shift, lined up by the atoms' potentials in each slab's middle, and followed to the interface along any field there. The spin–orbit shifts of Sb₂Te₃ are HSE06's own, on that build. They're how far the whole zone's edges move, against the mean potential, when the coupling is turned on. The spin–orbit shifts of SiSe₂ are from r²SCAN in VASP.", "check_against_measurements": {"summary": "The valence offsets were compared with published measurements on 103 pairs, whatever face was measured, and the conduction offsets on 40, many of them derived from measured gaps. They were 0.91 and 0.93 eV off (root mean square). Half of the valence offsets were within 0.38 eV, but 19 missed by over 1 eV, and the worst by 3.9 eV. Sorted afterwards, those with a face that is said to be made neutral by a partly filled plane, or with a warning of a field, did no better than predicting no change, and those with a gap of over 6 eV were about 1.2 eV off. The work and the dipole are unchecked. About a fifth of the library was added after this comparison: most of its magnets, ordered alloys and semimetals, every crystal of over 24 atoms, and those with Pr, Nd or a noble gas.", "properties": {"valence offset": {"bar": "missed, with a mean error in a change of 0.92 eV, against a bar of 0.35 and 1.76 for predicting no change", "least_change_taken_as_resolved": "0.95 eV"}, "conduction offset": {"bar": "missed, with a mean error in a change of 0.70 eV, against a bar of 0.35 and 1.42 for predicting no change", "least_change_taken_as_resolved": "0.95 eV"}}}, "known_limit": "Our DFT code often warns that a k-mesh, which is shifted off Γ, lacks the crystal's symmetry. For 107 bulk crystals with that warning, the HSE06 gaps were within 0.1 eV of VASP's. Its effect on the slabs is untested.", "warnings": ["Nothing tests how far the two crystals would react in time, or whether this interface could be grown. Other faces, endings or oxygen contents can give very different values."], "caution": "Some of these results are doubtful; see the notes after them.", "substrate": {"formula": "SiSe2", "space_group": "Ibam", "lattice_lengths_A": [6.008, 9.642, 5.851], "face": "(100)", "cells_in_the_ending": 1, "outer_planes_before_relaxing": "Se₂, Si₂ at 1.3 Å, Se₂ at 2.6 Å", "on_the_relaxed_bare_face": "each element's outermost atom lies at a depth of 0.0 Å for Se and 1.3 Å for Si", "hse06_gap_eV": 2.65, "r2scan_rvv10_gap_without_spin_orbit_coupling_eV": 2.04, "spin_orbit_coupling_included": true, "bare_ionisation_energy_eV": 6.21, "bare_electron_affinity_eV": 3.55}, "film": {"formula": "Sb2Te3", "space_group": "R-3m", "lattice_lengths_A": [4.282, 4.282, 31.137], "face": "(0001)", "cells_in_the_ending": 1, "outer_planes_before_relaxing": "Te, Sb at 1.7 Å", "on_the_relaxed_bare_face": "each element's outermost atom lies at a depth of 0.0 Å for Te and 1.7 Å for Sb", "note": "The lattice lengths are the unstrained crystal's, and the bare levels the strained film's.", "hse06_gap_eV": null, "r2scan_rvv10_gap_without_spin_orbit_coupling_eV": 0.32, "spin_orbit_coupling_included": true, "bare_ionisation_energy_eV": null, "bare_electron_affinity_eV": null}, "fit": "7 cells of Sb₂Te₃(0001) on 2 of SiSe₂(100), with [5-4-10] along [01-1], in 112.8 Å² and 177 atoms; the film is strained by +3.3% and −1.7% in the plane and −0.8% along its normal", "values": {"valence_offset_eV": null, "conduction_offset_eV": null, "work_of_separation_J_per_m2": 0.15, "shortest_distance_across_A": 3.76, "interface_dipole_eV": 0.08, "alignment": null}, "standard_errors": {}, "definitions": {"valence_offset_eV": "The film's valence edge less the substrate's.", "conduction_offset_eV": "The film's conduction edge less the substrate's.", "work_of_separation_J_per_m2": "The energy to part the interface into two relaxed slabs, with the film still strained.", "shortest_distance_across_A": "The shortest distance between an atom of the substrate and one of the film.", "interface_dipole_eV": "How far joining raises the film's levels against the substrate's, from where a common vacuum level puts them."}, "search": ["the learned potential PET-MAD, with D3's dispersion, relaxed 32 placings, and has a work of separation of 0.16 J/m² for this one", "SiSe₂ ends, before relaxing and in one cell of its face, in Se₂, Si₂ at 1.3 Å, Se₂ at 2.6 Å", "Sb₂Te₃ ends, before relaxing and in one cell of its face, in Te, Sb at 1.7 Å"], "other_endings": [], "bonding": "shortest distance across 3.76 Å (Te–Se, the film's atom first); contacts within 1.17 times their covalent radii and 0.7 Å of both atoms' shortest: none", "structure": {"cell_A": [[5.851, 9.642, 0.0], [-5.851, 9.642, 0.0], [0.0, 0.0, 64.0]], "symbols": "Se Se Si Si Se Se Se Se Si Si Se Se Se Se Si Si Se Se Se Se Si Si Se Se Se Se Si Si Se Se Se Se Si Si Se Se Se Se Si Si Se Se Se Se Si Si Se Se Se Se Si Si Se Se Se Se Si Si Se Se Se Se Si Si Se Se Se Se Si Si Se Se Te Sb Te Sb Te Te Sb Te Sb Te Te Sb Te Sb Te Te Sb Te Sb Te Te Sb Te Sb Te Te Sb Te Sb Te Te Sb Te Sb Te Te Sb Te Sb Te Te Sb Te Sb Te Te Sb Te Sb Te Te Sb Te Sb Te Te Sb Te Sb Te Te Sb Te Sb Te Te Sb Te Sb Te Te Sb Te Sb Te Te Sb Te Sb Te Te Sb Te Sb Te Te Sb Te Sb Te Te Sb Te Sb Te Te Sb Te Sb Te Te Sb Te Sb Te", "substrate_atoms": 72, "positions_from_the_learned_potential_A": [[0.01, 13.26, 7.67], [2.93, 6.03, 7.69], [-1.45, 14.46, 8.95], [1.47, 4.81, 8.95], [0.01, 15.67, 10.2], [-2.91, 13.22, 10.19], [2.92, 8.45, 10.74], [-0.0, 10.83, 10.74], [-4.39, 9.64, 12.03], [-1.46, 9.64, 12.03], [-2.93, 10.84, 13.3], [0.0, 8.45, 13.3], [-0.0, 3.62, 13.74], [2.93, 6.02, 13.74], [-1.46, 14.46, 15.02], [1.46, 4.82, 15.02], [0.0, 6.02, 16.31], [-2.93, 13.27, 16.31], [2.93, 8.45, 16.75], [-0.0, 1.2, 16.75], [-4.39, 9.64, 18.03], [-1.46, 9.64, 18.03], [-2.93, 10.84, 19.31], [0.0, 8.45, 19.31], [-0.0, 3.62, 19.75], [2.93, 6.02, 19.75], [-1.46, 14.46, 21.02], [1.46, 4.82, 21.02], [-0.0, 6.01, 22.31], [-2.93, 13.28, 22.32], [2.87, 8.48, 22.77], [0.05, 1.21, 22.81], [-4.4, 9.59, 24.09], [-1.47, 9.64, 24.16], [-2.99, 10.79, 25.42], [0.06, 8.47, 25.39], [0.01, 3.61, 7.67], [-2.92, 6.03, 7.69], [-1.45, 4.81, 8.95], [1.47, 14.45, 8.95], [0.01, 6.03, 10.2], [2.94, 13.22, 10.19], [-2.93, 8.45, 10.74], [-0.0, 1.19, 10.74], [1.46, 9.64, 12.03], [4.39, 9.64, 12.03], [2.93, 10.84, 13.3], [0.0, 18.09, 13.3], [0.0, 13.27, 13.74], [-2.93, 6.02, 13.74], [-1.46, 4.82, 15.02], [1.46, 14.46, 15.02], [-0.0, 15.66, 16.31], [2.93, 13.27, 16.31], [-2.93, 8.45, 16.75], [-0.0, 10.84, 16.75], [1.46, 9.64, 18.03], [4.39, 9.64, 18.03], [2.93, 10.84, 19.31], [0.0, 18.09, 19.31], [-0.0, 13.27, 19.75], [-2.93, 6.02, 19.75], [-1.46, 4.82, 21.02], [1.46, 14.46, 21.02], [0.0, 15.65, 22.31], [2.92, 13.27, 22.31], [-2.89, 8.37, 22.9], [-0.06, 10.94, 22.91], [1.46, 9.71, 24.07], [4.38, 9.66, 24.02], [2.96, 10.94, 25.27], [-0.07, 18.0, 25.27], [0.03, 2.86, 56.33], [4.19, 10.69, 54.65], [-5.06, 10.25, 52.69], [4.91, 8.45, 50.74], [4.06, 10.76, 49.05], [-5.06, 10.24, 46.05], [-0.05, 2.91, 44.36], [4.1, 10.73, 42.4], [-5.12, 10.28, 40.44], [4.9, 8.46, 38.76], [4.14, 10.7, 35.75], [-5.07, 10.26, 34.07], [-0.11, 2.95, 32.11], [4.03, 10.77, 30.16], [-5.22, 10.37, 28.49], [-2.48, 9.74, 56.33], [-4.17, 7.94, 54.65], [-1.72, 7.5, 52.69], [-3.45, 5.69, 50.74], [-4.3, 8.0, 49.05], [-1.71, 7.49, 46.05], [-2.56, 9.8, 44.36], [-4.26, 7.97, 42.4], [-1.77, 7.53, 40.44], [-3.46, 5.7, 38.76], [-4.22, 7.94, 35.75], [-1.72, 7.5, 34.07], [-2.63, 9.84, 32.11], [-4.35, 8.01, 30.16], [-1.91, 7.59, 28.47], [5.05, 8.37, 56.33], [3.35, 6.56, 54.65], [-0.05, 15.76, 52.69], [-1.77, 13.96, 50.74], [3.23, 6.62, 49.05], [-0.04, 15.75, 46.05], [4.96, 8.42, 44.36], [3.27, 6.59, 42.4], [-0.1, 15.79, 40.44], [-1.79, 13.97, 38.76], [3.3, 6.57, 35.75], [-0.05, 15.77, 34.07], [4.89, 8.45, 32.12], [3.17, 6.64, 30.16], [-0.19, 15.82, 28.49], [-3.31, 5.61, 56.33], [0.84, 13.44, 54.65], [3.3, 13.01, 52.69], [1.57, 11.2, 50.74], [0.72, 13.51, 49.05], [3.3, 12.99, 46.05], [-3.39, 5.66, 44.36], [0.76, 13.48, 42.4], [3.24, 13.04, 40.44], [1.55, 11.21, 38.76], [0.8, 13.45, 35.75], [3.29, 13.01, 34.07], [-3.45, 5.71, 32.11], [0.67, 13.53, 30.16], [3.16, 13.11, 28.49], [-1.64, 13.88, 56.33], [-3.34, 12.07, 54.65], [-0.88, 11.63, 52.69], [-2.61, 9.82, 50.74], [-3.46, 12.13, 49.05], [-0.88, 11.62, 46.05], [-1.72, 13.93, 44.36], [-3.42, 12.1, 42.4], [-0.94, 11.66, 40.44], [-2.62, 9.84, 38.76], [-3.38, 12.08, 35.75], [-0.89, 11.63, 34.07], [-1.78, 13.96, 32.13], [-3.51, 12.16, 30.14], [-0.98, 11.72, 28.47], [1.7, 11.12, 56.33], [0.01, 9.31, 54.65], [2.46, 8.87, 52.69], [0.73, 7.07, 50.74], [-0.12, 9.38, 49.05], [2.47, 8.86, 46.05], [1.62, 11.17, 44.36], [-0.08, 9.35, 42.4], [2.41, 8.9, 40.44], [0.72, 7.08, 38.76], [-0.04, 9.32, 35.75], [2.46, 8.88, 34.07], [1.55, 11.2, 32.12], [-0.15, 9.4, 30.15], [2.35, 8.93, 28.49], [0.87, 6.99, 56.33], [-0.83, 5.18, 54.65], [1.63, 4.74, 52.69], [-0.1, 2.94, 50.74], [-0.95, 5.25, 49.05], [1.63, 4.73, 46.05], [0.79, 7.04, 44.36], [-0.91, 5.22, 42.4], [1.57, 4.77, 40.44], [-0.12, 2.95, 38.76], [-0.88, 5.19, 35.75], [1.62, 4.75, 34.07], [0.72, 7.08, 32.12], [-1.01, 5.27, 30.14], [1.48, 4.84, 28.45]], "relaxed_positions_A": [[0.01, 13.26, 7.67], [2.93, 6.03, 7.69], [-1.45, 14.46, 8.95], [1.47, 4.81, 8.95], [0.01, 15.67, 10.2], [-2.91, 13.22, 10.19], [2.92, 8.45, 10.74], [-0.0, 10.83, 10.74], [-4.39, 9.64, 12.03], [-1.46, 9.64, 12.03], [-2.93, 10.84, 13.3], [0.0, 8.45, 13.3], [0.0, 3.62, 13.74], [2.93, 6.02, 13.74], [-1.46, 14.46, 15.02], [1.46, 4.82, 15.02], [0.0, 6.02, 16.31], [-2.93, 13.27, 16.31], [2.93, 8.45, 16.75], [0.0, 1.2, 16.75], [-4.39, 9.64, 18.03], [-1.46, 9.64, 18.03], [-2.93, 10.84, 19.31], [0.0, 8.45, 19.31], [0.0, 3.62, 19.75], [2.93, 6.02, 19.75], [-1.46, 14.46, 21.03], [1.46, 4.82, 21.03], [-0.0, 6.01, 22.32], [-2.93, 13.28, 22.32], [2.88, 8.47, 22.76], [0.05, 1.21, 22.79], [-4.4, 9.59, 24.08], [-1.47, 9.64, 24.14], [-2.98, 10.79, 25.41], [0.06, 8.48, 25.38], [0.01, 3.61, 7.67], [-2.92, 6.03, 7.69], [-1.45, 4.81, 8.95], [1.47, 14.45, 8.95], [0.01, 6.03, 10.2], [2.94, 13.22, 10.19], [-2.93, 8.45, 10.74], [-0.0, 1.19, 10.74], [1.46, 9.64, 12.03], [4.39, 9.64, 12.03], [2.93, 10.84, 13.3], [0.0, 18.09, 13.3], [0.0, 13.27, 13.74], [-2.93, 6.02, 13.74], [-1.46, 4.82, 15.02], [1.46, 14.46, 15.02], [0.0, 15.66, 16.31], [2.93, 13.27, 16.31], [-2.93, 8.45, 16.75], [0.0, 10.84, 16.75], [1.46, 9.64, 18.03], [4.39, 9.64, 18.03], [2.93, 10.84, 19.31], [0.0, 18.09, 19.31], [0.0, 13.27, 19.75], [-2.93, 6.02, 19.75], [-1.46, 4.82, 21.03], [1.46, 14.46, 21.03], [-0.0, 15.65, 22.32], [2.92, 13.28, 22.32], [-2.89, 8.37, 22.88], [-0.06, 10.93, 22.88], [1.46, 9.7, 24.07], [4.38, 9.65, 24.01], [2.97, 10.94, 25.26], [-0.07, 18.0, 25.26], [0.04, 2.85, 56.34], [4.19, 10.69, 54.67], [-5.06, 10.25, 52.7], [4.92, 8.44, 50.76], [4.07, 10.75, 49.07], [-5.05, 10.24, 46.07], [-0.05, 2.91, 44.38], [4.11, 10.72, 42.42], [-5.11, 10.28, 40.46], [4.9, 8.46, 38.77], [4.14, 10.7, 35.77], [-5.06, 10.25, 34.08], [-0.11, 2.95, 32.1], [4.03, 10.78, 30.16], [-5.23, 10.37, 28.48], [-2.47, 9.74, 56.34], [-4.17, 7.93, 54.67], [-1.71, 7.49, 52.7], [-3.44, 5.69, 50.76], [-4.29, 8.0, 49.07], [-1.71, 7.48, 46.07], [-2.55, 9.79, 44.38], [-4.25, 7.97, 42.42], [-1.77, 7.52, 40.46], [-3.46, 5.7, 38.77], [-4.21, 7.94, 35.77], [-1.72, 7.5, 34.08], [-2.62, 9.83, 32.11], [-4.34, 8.01, 30.15], [-1.9, 7.59, 28.47], [5.05, 8.36, 56.34], [3.35, 6.55, 54.67], [-0.04, 15.76, 52.7], [-1.77, 13.95, 50.76], [3.23, 6.62, 49.07], [-0.04, 15.75, 46.07], [4.97, 8.42, 44.38], [3.27, 6.59, 42.42], [-0.1, 15.79, 40.46], [-1.78, 13.97, 38.77], [3.31, 6.56, 35.77], [-0.05, 15.76, 34.08], [4.89, 8.45, 32.12], [3.18, 6.64, 30.16], [-0.2, 15.83, 28.48], [-3.31, 5.61, 56.34], [0.85, 13.44, 54.67], [3.3, 13.0, 52.7], [1.57, 11.2, 50.76], [0.72, 13.51, 49.07], [3.31, 12.99, 46.07], [-3.39, 5.66, 44.38], [0.76, 13.48, 42.42], [3.25, 13.03, 40.46], [1.56, 11.21, 38.77], [0.8, 13.45, 35.77], [3.3, 13.01, 34.08], [-3.46, 5.71, 32.11], [0.67, 13.53, 30.16], [3.15, 13.11, 28.48], [-1.63, 13.87, 56.34], [-3.33, 12.06, 54.67], [-0.88, 11.63, 52.7], [-2.6, 9.82, 50.76], [-3.46, 12.13, 49.07], [-0.87, 11.61, 46.07], [-1.72, 13.93, 44.38], [-3.41, 12.1, 42.42], [-0.93, 11.66, 40.46], [-2.62, 9.83, 38.77], [-3.38, 12.07, 35.77], [-0.88, 11.63, 34.08], [-1.78, 13.95, 32.13], [-3.51, 12.16, 30.14], [-0.99, 11.72, 28.47], [1.71, 11.12, 56.34], [0.01, 9.31, 54.67], [2.47, 8.87, 52.7], [0.74, 7.06, 50.76], [-0.11, 9.37, 49.07], [2.47, 8.86, 46.07], [1.63, 11.17, 44.38], [-0.07, 9.35, 42.42], [2.41, 8.9, 40.46], [0.72, 7.08, 38.77], [-0.04, 9.32, 35.77], [2.46, 8.88, 34.08], [1.55, 11.2, 32.12], [-0.15, 9.39, 30.15], [2.34, 8.94, 28.49], [0.87, 6.99, 56.34], [-0.82, 5.18, 54.67], [1.63, 4.74, 52.7], [-0.1, 2.93, 50.76], [-0.95, 5.24, 49.07], [1.64, 4.73, 46.07], [0.79, 7.04, 44.38], [-0.91, 5.21, 42.42], [1.57, 4.77, 40.46], [-0.11, 2.95, 38.77], [-0.87, 5.19, 35.77], [1.63, 4.74, 34.08], [0.72, 7.07, 32.12], [-1.0, 5.27, 30.14], [1.47, 4.84, 28.45]], "largest_force_eV_per_A": 0.011}, "notes_on_the_results": {"warnings": ["Over the whole zone, and with spin–orbit coupling, HSE06 leaves Sb₂Te₃ next to no gap, so it has no band edges to line up."], "why_null": "Values of hse06_gap_eV, bare_ionisation_energy_eV, bare_electron_affinity_eV, valence_offset_eV, conduction_offset_eV and alignment that aren't known to be sound are left out."}, "run_times": ["structure search with the learned potential PET-MAD and D3 (177 atoms): 285 s on 16 vCPUs (AMD EPYC).", "r²SCAN+rVV10 potentials and edges of a bulk crystal in our DFT code, 2 runs (5 to 6 atoms): 5 to 6 s each on 16 vCPUs (AMD EPYC).", "HSE06 band edges of a bulk crystal in our DFT code, 2 runs (5 to 6 atoms): 10 to 11 s each on 16 vCPUs (AMD EPYC).", "r²SCAN+rVV10 relaxation of a slab in our DFT code, 3 runs (72 to 177 atoms): 74 to 583 s each on 16 vCPUs (Intel Xeon).", "r²SCAN+rVV10 single point of a slab in our DFT code, 3 runs (72 to 177 atoms): 46 to 261 s each on 16 vCPUs (Intel Xeon).", "HSE06 band edges of SiSe₂, at listed points and over the zone, in our DFT code (6 atoms): 18 s on 16 vCPUs (Intel Xeon).", "HSE06 band edges of Sb₂Te₃, at listed points and over the zone, in our DFT code (5 atoms): 10 s on 16 vCPUs (AMD EPYC).", "HSE06 band edges of Sb₂Te₃ over the zone, without and with spin–orbit coupling, each started from r²SCAN, in our DFT code (5 atoms): 398 s on 16 vCPUs (Intel Xeon)."]}